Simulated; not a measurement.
{"formula": "YMg9Cu3", "space_group": "C2/m", "property": "Bader charges", "method": {"name": "r²SCAN, with Bader's analysis of the density", "program": "our DFT code", "known_error": "In our tests on over 100 crystals, our DFT code's and VASP's mean charges of an element differed by 0.01 e in the median, and by about 0.3 e at most, in perchlorates, where our DFT code's match a calculation with all the electrons."}, "notes": ["Sites are numbered by element in the order of the structure's list, and are given only where an element's atoms differ by 0.05 e or more.", "A Bader charge is not an oxidation state: in a salt it's usually smaller, and in an alloy it also counts how the atoms share the space.", "Our own script averages the atoms' charges, and gives any maximum of the density on a bond between two like atoms of a non-metal or metalloid to those atoms.", "Electrons between the atoms, as in an electride, count as an atom's unless the density has a maximum there."], "values": {"mean_charges_e": {"Y": 1.32, "Mg": 1.1, "Cu": -3.73}, "charges_of_unlike_sites_e": {"Mg1": 1.12, "Mg2": 1.14, "Mg3": 1.04, "Cu1": -5.4, "Cu2": -2.9}, "mean_basin_volumes_Å3": {"Y": 21.0, "Mg": 10.6, "Cu": 46.2}}, "structure": {"cell": {"a": 5.414, "b": 13.913, "c": 7.189, "beta": 109.43}, "sites": [["Y", "2a", 0, 0, 0], ["Mg", "2c", 0, 0, 0.5], ["Mg", "8j", 0.0905, 0.3899, 0.2106], ["Mg", "8j", 0.1571, 0.1787, 0.3308], ["Cu", "2d", 0, 0.5, 0.5], ["Cu", "4e", 0.25, 0.25, 0]], "relaxed_in": "r²SCAN", "starting_structure": "a guess, made by putting other elements into a known structure and scaling its cell"}, "ground_state": {"method": "r²SCAN", "program": "our DFT code", "energy_above_hull_meV_per_atom": 38, "magnetic_order": "none"}, "run_times": {"this_property": ["Our DFT code, r²SCAN single point with Bader charges (13 atoms, 375 k-points): 39 s on 16 vCPUs (AMD EPYC)."]}}